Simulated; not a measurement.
{"formula": "CsHg2F8", "space_group": "Immm", "property": "orbital make-up of the electronic states", "method": {"name": "r²SCAN, with Löwdin's projections of the states", "program": "our DFT code", "known_error": "In our tests on 61 crystals, our DFT code and VASP agreed within 0.05 eV on a centre and 1 point on a share nine times in ten, but another choice of orbitals often changes a share by 10 to 60% of itself, and typically moves a centre by 0.1 eV, or by 0.3 for an early metal's d and 0.7 for a metal's p."}, "notes": ["Our DFT code projects the states on free atoms' orbitals, made orthogonal by Löwdin's method, and our own script averages over energy, so counts and shares are approximate.", "A shell's centre is the mean energy of the middle 80% of its filled states, over all its element's atoms, and its marks are the means around their 10% and 90% points. Its count includes its share of the bonds, so a formally empty shell has one too.", "What a shell has below the lowest energy that is counted, as in the 2s bands of N, O and F, is left out, so its count can be short.", "Energies are from the Fermi level, and states are counted down to −12 eV, or −17 for Cs 5p and Hg 5d. A shell may have gaps between its marks, so its centre is a mean and needn't be a level. Weight in a distant band can pull a mark far out, and the centre too.", "Densities of states are of both spins, and are converged to about 5%, except beside narrow peaks and in dips. Those at the Fermi level are averaged over about 0.1 eV, so beside a steep edge they take in its tail.", "The empty d shell of Cs isn't projected on, though those of Ca, Sr and Ba are. So the other atoms' figures take in part of that weight, and can read up to about a fifth higher than they would beside one of those three.", "The rest of the states lies in shells that aren't named, such as most elements' outer s, or in no orbital, as between the atoms. Most metals' empty p shells aren't projected on, so their neighbours' counts and shares take in part of that weight.", "These states are calculated without spin–orbit coupling, which would split Cs 5p and Hg 5d.", "The remaining notes are on the crystal's structure and ground state.", "Without a U, r²SCAN can turn an insulating oxide or halide with moments into a metal.", "r²SCAN can give a metal moments that are too large, or that the real one lacks, and can choose the wrong order."], "caution": "The crystal's structure or ground state is in some doubt; see the notes after the results.", "values": {"filled_shells": {"Cs 5p": {"electrons_per_atom": 6.0, "centre_eV": -5.36, "lower_mark_eV": -5.4, "upper_mark_eV": -4.4}, "Hg 5d": {"electrons_per_atom": 9.3, "centre_eV": -6.47, "lower_mark_eV": -7.7, "upper_mark_eV": -3.0}, "F 2p": {"electrons_per_atom": 5.6, "centre_eV": -3.0, "lower_mark_eV": -6.0, "upper_mark_eV": -2.0}}, "states_at_the_fermi_level_per_eV_per_atom": 0.2, "mean_states_per_eV_per_atom_in_ranges_from_the_fermi_level": {"−1.5 to 0 eV": 0.061, "−0.3 to 0 eV": 0.23, "0 to 0.3 eV": 0.39, "0 to 1.5 eV": 0.18}, "shares_at_the_fermi_level_percent": {"F 2p": 67, "Hg 5d": 32, "the rest": 2}, "states_at_the_fermi_level_per_eV_per_atom_of_its_element": {"Hg 5d": 0.36, "F 2p": 0.19}}, "structure": {"cell": {"a": 5.063, "b": 6.335, "c": 13.766}, "sites": [["Cs", "2a", 0, 0, 0], ["Hg", "4j", 0.5, 0, 0.2653], ["F", "4j", 0.5, 0, 0.1216], ["F", "4j", 0.5, 0, 0.4078], ["F", "8l", 0, 0.1852, 0.2317]], "relaxed_in": "r²SCAN", "starting_structure": "a guess, made by putting other elements into another crystal's structure, and relaxing or resizing it with learned potentials"}, "ground_state": {"method": "r²SCAN", "program": "our DFT code", "energy_above_hull_meV_per_atom": 0, "magnetic_order": "antiferromagnetic", "kind_of_order_is_decided_in_this_method": false}, "notes_on_the_results": {"notes": ["Within 1.5 eV of the Fermi level the density of states, per eV and atom and averaged over about 0.1 eV, is highest (0.49) at +0.25 eV. It stays above half of that from +0.08 to +0.42 eV. Unaveraged, it is under 0.002, as in a gap or a very light band, from about −1.82 to −0.42 eV.", "The remaining notes are on the crystal's structure and ground state.", "The crystal's relaxation moved far from the starting structure.", "The crystal's relaxation began in space group C2 with 11 atoms in the primitive cell, and ended within 0.03 Å of the higher symmetry of space group Immm.", "The magnetic order is undecided, since the lowest states are too close to rank with confidence.", "The ground state's Fermi level lies about 0.4 eV above a gap of about 1.4 eV, with 2 electrons between them for every 22 atoms."]}, "run_times": {"this_property": ["Our DFT code, r²SCAN single point with density of states (22 atoms, 120 k-points, 840-point k-mesh for the density of states, spin-polarised): 7.2 min on 16 vCPUs (Intel Xeon)."]}}